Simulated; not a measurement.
{"formula": "Pd7S4", "space_group": "P2_12_12", "property": "orbital make-up of the electronic states", "method": {"name": "r²SCAN, with Löwdin's projections of the states", "program": "our DFT code", "known_error": "In our tests on 61 crystals, our DFT code and VASP agreed within 0.05 eV on a centre and 1 point on a share nine times in ten, but another choice of orbitals often changes a share by 10 to 60% of itself, and typically moves a centre by 0.1 eV, or by 0.3 for an early metal's d and 0.7 for a metal's p."}, "notes": ["Our DFT code projects the states on free atoms' orbitals, made orthogonal by Löwdin's method, and our own script averages over energy, so counts and shares are approximate.", "A shell's centre is the mean energy of the middle 80% of its filled states, over all its element's atoms, and its marks are the means around their 10% and 90% points. Its count includes its share of the bonds, so a formally empty shell has one too.", "Energies are from the Fermi level, and states are counted down to −12 eV, or −17 for S 3p. A shell may have gaps between its marks, so its centre is a mean and needn't be a level. Weight in a distant band can pull a mark far out, and the centre too.", "Densities of states are of both spins, and are converged to about 5%, except beside narrow peaks and in dips. Those at the Fermi level are averaged over about 0.1 eV, so beside a steep edge they take in its tail.", "The rest of the states lies in shells that aren't named, such as most elements' outer s, or in no orbital, as between the atoms. Most metals' empty p shells aren't projected on, so their neighbours' counts and shares take in part of that weight."], "values": {"filled_shells": {"Pd 4d": {"electrons_per_atom": 9.1, "centre_eV": -2.89, "lower_mark_eV": -5.4, "upper_mark_eV": -1.1}, "S 3p": {"electrons_per_atom": 4.4, "centre_eV": -4.76, "lower_mark_eV": -6.8, "upper_mark_eV": -1.1}}, "states_at_the_fermi_level_per_eV_per_atom": 0.42, "mean_states_per_eV_per_atom_in_ranges_from_the_fermi_level": {"−1.5 to 0 eV": 0.82, "−0.3 to 0 eV": 0.43, "0 to 0.3 eV": 0.37, "0 to 1.5 eV": 0.46}, "shares_at_the_fermi_level_percent": {"Pd 4d": 58, "S 3p": 28, "the rest": 14}, "states_at_the_fermi_level_per_eV_per_atom_of_its_element": {"Pd 4d": 0.38, "S 3p": 0.32}}, "structure": {"cell": {"a": 6.965, "b": 10.593, "c": 4.808}, "sites": [["Pd", "2a", 0, 0, 0.1749], ["Pd", "4c", 0.0808, 0.2209, 0.4985], ["Pd", "4c", 0.1235, 0.6312, 0.8406], ["Pd", "4c", 0.1909, 0.4124, 0.1582], ["S", "2a", 0, 0, 0.6735], ["S", "2b", 0, 0.5, 0.5025], ["S", "4c", 0.1788, 0.7773, 0.1832]], "relaxed_in": "r²SCAN", "starting_structure": "a guess, made by putting other elements into another crystal's structure, and relaxing or resizing it with learned potentials"}, "ground_state": {"method": "r²SCAN", "program": "our DFT code", "energy_above_hull_meV_per_atom": 27, "magnetic_order": "none"}, "notes_on_the_results": {"notes": ["Within 1.5 eV of the Fermi level the density of states, per eV and atom and averaged over about 0.1 eV, is highest (1.49) at the lower end of that range. Within 1.5 eV of the Fermi level it is lowest (0.34) at +0.15 eV."]}, "run_times": {"this_property": ["Our DFT code, r²SCAN single point with density of states (22 atoms, 160 k-points, 980-point k-mesh for the density of states): 3.1 min on 16 vCPUs (AMD EPYC)."]}}